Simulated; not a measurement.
{"material": "Immm K₂PtS₂(011) on I-42m Cu₂ZnGeSe₄(001)", "family": "junctions of semiconductors and insulators", "design": {"substrate": "Cu2ZnGeSe4", "film": "K2PtS2", "fit": 1}, "method": "One abrupt interface between two stoichiometric slabs in vacuum, at 0 K, with the film strained to the substrate. Each crystal was relaxed beforehand in r²SCAN+rVV10 in VASP. The learned potential PET-MAD ranked its faces and endings, and with D3 chose the arrangement, and but for a ferromagnet set the film's thinning and inner displacements and each slab's far face, which DFT holds as they are. r²SCAN+rVV10 in our DFT code (PAW, 480 eV, dipole correction) relaxed up to 6 Å on each side of the interface, and the same atoms of each slab alone, for up to three pairs of endings. The values are those of the pair with the highest work of separation less what its two cuts cost in the potential. Band edges are those of the unstrained bulk crystals in HSE06, plus any spin–orbit shift from r²SCAN in VASP, lined up by the atoms' potentials in each slab's middle, and followed to the interface along any field there.", "check_against_measurements": {"summary": "The valence offsets were compared with published measurements on 103 pairs, whatever face was measured, and the conduction offsets on 40, many of them derived from measured gaps. They were 0.91 and 0.93 eV off (root mean square). Half of the valence offsets were within 0.38 eV, but 19 missed by over 1 eV, and the worst by 3.9 eV. Sorted afterwards, those with a face that is said to be made neutral by a partly filled plane, or with a warning of a field, did no better than predicting no change, and those with a gap of over 6 eV were about 1.2 eV off. The work and the dipole are unchecked. About a fifth of the library was added after this comparison: most of its magnets, ordered alloys and semimetals, every crystal of over 24 atoms, and those with Pr, Nd or a noble gas.", "properties": {"valence offset": {"bar": "missed, with a mean error in a change of 0.92 eV, against a bar of 0.35 and 1.76 for predicting no change", "least_change_taken_as_resolved": "0.95 eV"}, "conduction offset": {"bar": "missed, with a mean error in a change of 0.70 eV, against a bar of 0.35 and 1.42 for predicting no change", "least_change_taken_as_resolved": "0.95 eV"}}}, "warnings": ["Nothing tests whether the two crystals would react, or whether this interface could be grown. Other faces, endings or oxygen contents can give very different values."], "caution": "Some of these results are doubtful; see the notes after them.", "substrate": {"formula": "Cu2ZnGeSe4", "space_group": "I-42m", "lattice_lengths_A": [5.562, 5.562, 11.136], "face": "(001)", "cells_in_the_ending": 1, "outer_planes_before_relaxing": "Cu, Se₂ at 1.3 Å, ZnGe at 2.8 Å", "hse06_gap_eV": 0.8, "spin_orbit_coupling_included": true, "bare_ionisation_energy_eV": 5.19, "bare_electron_affinity_eV": 4.39}, "film": {"formula": "K2PtS2", "space_group": "Immm", "lattice_lengths_A": [3.61, 7.057, 9.307], "face": "(011)", "cells_in_the_ending": 1, "outer_planes_before_relaxing": "K, S at 0.5 Å, Pt at 1.7 Å, S at 3.0 Å", "hse06_gap_eV": 2.4, "spin_orbit_coupling_included": true, "bare_ionisation_energy_eV": 3.57, "bare_electron_affinity_eV": 1.17}, "fit": "3 cells of K₂PtS₂(011) on 2 of Cu₂ZnGeSe₄(001), with [3-11] along [110], in 61.9 Å² and 124 atoms; the film is strained by +2.7% and −4.8% in the plane and +1.2% along its normal", "values": {"valence_offset_eV": -0.43, "conduction_offset_eV": 1.18, "work_of_separation_J_per_m2": 0.72, "shortest_distance_across_A": 2.23, "interface_dipole_eV": -2.04, "alignment": "straddling (type I), with the lower conduction edge in Cu₂ZnGeSe₄ and the higher valence edge in Cu₂ZnGeSe₄"}, "standard_errors": {}, "definitions": {"valence_offset_eV": "The film's valence edge less the substrate's.", "conduction_offset_eV": "The film's conduction edge less the substrate's.", "work_of_separation_J_per_m2": "The energy to part the interface into two relaxed slabs, with the film still strained.", "shortest_distance_across_A": "The shortest distance between an atom of the substrate and one of the film.", "interface_dipole_eV": "How far joining raises the film's levels against the substrate's, from where a common vacuum level puts them."}, "search": ["the learned potential PET-MAD, with D3's dispersion, relaxed 32 placings, and has a work of separation of 0.76 J/m² for this one", "Cu₂ZnGeSe₄ ends, before relaxing and in one cell of its face, in Cu, Se₂ at 1.3 Å, ZnGe at 2.8 Å", "K₂PtS₂ ends, before relaxing and in one cell of its face, in K, S at 0.5 Å, Pt at 1.7 Å, S at 3.0 Å"], "other_endings": [], "bonding": "shortest distance across 2.23 Å (S–Cu, the film's atom first); contacts within 1.17 times their covalent radii and 0.7 Å of both atoms' shortest: S–Cu 3.2 per nm² at 2.23–2.24 Å, K–Se 6.5 per nm² at 3.14–3.29 Å", "structure": {"cell_A": [[5.562, 5.562, 0.0], [-5.562, 5.562, 0.0], [0.0, 0.0, 56.0]], "symbols": "Cu Se Se Zn Ge Se Se Cu Cu Se Se Zn Ge Se Se Cu Cu Se Se Zn Ge Se Se Cu Cu Se Se Zn Ge Se Se Cu Cu Se Se Zn Ge Se Se Cu Cu Se Se Zn Ge Se Se Cu Cu Se Se Zn Ge Se Se Cu Cu Se Se Zn Ge Se Se Cu K S Pt S K K S Pt S K K S Pt S K K S Pt S K K S Pt S K K S Pt S K K S Pt S K K S Pt S K K S Pt S K K S Pt S K K S Pt S K K S Pt S K", "substrate_atoms": 64, "positions_from_the_learned_potential_A": [[2.78, 5.58, 6.52], [1.17, 4.06, 6.71], [-1.16, 7.07, 6.71], [-2.78, 8.34, 8.12], [-0.0, 11.12, 8.18], [4.18, 4.2, 9.62], [-4.19, 6.92, 9.62], [-0.0, 8.34, 10.96], [2.78, 5.56, 10.96], [-1.42, 6.98, 12.31], [1.42, 4.14, 12.31], [5.56, 5.56, 13.75], [2.78, 2.78, 13.75], [1.42, 1.42, 15.19], [4.14, 4.14, 15.19], [2.78, 5.56, 16.53], [-0.0, 8.34, 16.53], [1.36, 4.2, 17.87], [-1.36, 6.92, 17.87], [2.78, 2.78, 19.31], [5.56, 5.56, 19.31], [4.2, 4.2, 20.75], [1.36, 1.36, 20.75], [-0.01, 8.34, 22.1], [2.79, 5.57, 22.11], [-1.43, 6.99, 23.45], [1.44, 4.13, 23.45], [-5.51, 5.61, 24.99], [-2.75, 8.37, 24.93], [1.44, 1.53, 26.43], [-1.35, 9.68, 26.38], [0.04, 3.13, 27.44], [-2.79, 5.58, 6.52], [1.17, 9.62, 6.71], [-1.16, 1.51, 6.71], [2.78, 8.34, 8.12], [-0.0, 5.56, 8.18], [-1.38, 4.2, 9.62], [1.37, 6.92, 9.62], [-0.0, 2.78, 10.96], [-2.78, 5.56, 10.96], [4.14, 6.98, 12.31], [1.42, 9.71, 12.31], [-0.0, 5.56, 13.75], [2.78, 8.34, 13.75], [1.42, 6.98, 15.19], [-1.42, 4.14, 15.19], [-2.78, 5.56, 16.53], [-0.0, 2.78, 16.53], [1.36, 9.76, 17.87], [4.2, 6.92, 17.87], [2.78, 8.34, 19.31], [-0.0, 5.56, 19.31], [-1.36, 4.2, 20.75], [1.36, 6.92, 20.75], [0.01, 2.79, 22.11], [-2.79, 5.56, 22.11], [-1.38, 1.4, 23.46], [1.38, 9.72, 23.45], [-0.03, 5.53, 24.85], [2.75, 8.31, 24.82], [1.55, 6.81, 26.24], [-1.63, 4.25, 26.23], [-0.08, 8.0, 27.45], [-0.78, 3.68, 49.48], [-3.22, 5.54, 49.05], [1.52, 9.25, 47.8], [-4.92, 5.54, 46.58], [-1.84, 5.54, 46.03], [0.9, 9.25, 43.91], [-1.59, 3.7, 43.37], [-2.47, 5.55, 42.15], [-3.35, 3.7, 40.93], [-0.28, 3.7, 40.39], [-3.16, 5.55, 38.22], [-0.09, 5.55, 37.68], [-0.97, 3.7, 36.46], [-1.85, 5.55, 35.24], [1.22, 9.26, 34.7], [-1.61, 3.69, 32.57], [-4.05, 5.54, 32.06], [0.61, 5.56, 30.76], [-0.24, 3.64, 29.6], [-2.74, 5.54, 28.98], [-0.78, 7.39, 49.48], [2.35, 3.69, 49.05], [1.52, 1.83, 47.8], [0.64, 3.69, 46.58], [-1.84, 9.25, 46.03], [0.9, 1.84, 43.91], [-1.59, 7.4, 43.37], [3.09, 3.7, 42.15], [-3.35, 7.41, 40.93], [-0.28, 7.41, 40.39], [2.4, 3.69, 38.22], [-0.09, 9.26, 37.68], [-0.97, 7.4, 36.46], [-1.85, 9.26, 35.24], [1.22, 1.85, 34.7], [-1.6, 7.42, 32.58], [1.47, 3.76, 32.06], [0.61, 9.28, 30.83], [-0.32, 7.45, 29.59], [2.85, 3.75, 29.18], [4.78, 5.54, 49.48], [2.35, 7.4, 49.05], [1.52, 5.54, 47.8], [0.64, 7.4, 46.58], [3.72, 7.4, 46.03], [0.9, 5.55, 43.91], [3.97, 5.55, 43.37], [3.09, 7.4, 42.15], [2.21, 5.55, 40.93], [5.28, 5.56, 40.39], [2.4, 7.4, 38.22], [-0.09, 1.84, 37.68], [4.59, 5.55, 36.46], [3.71, 7.41, 35.24], [1.22, 5.56, 34.7], [3.97, 5.57, 32.6], [1.48, 7.38, 32.01], [0.63, 1.84, 30.88], [5.33, 5.58, 29.65], [2.9, 7.37, 29.06]], "relaxed_positions_A": [[2.78, 5.58, 6.52], [1.17, 4.06, 6.71], [-1.16, 7.07, 6.71], [-2.78, 8.34, 8.12], [-0.0, 11.12, 8.18], [4.18, 4.2, 9.62], [-4.19, 6.92, 9.62], [0.0, 8.34, 10.96], [2.78, 5.56, 10.96], [-1.42, 6.98, 12.31], [1.42, 4.14, 12.31], [5.56, 5.56, 13.75], [2.78, 2.78, 13.75], [1.42, 1.42, 15.19], [4.14, 4.14, 15.19], [2.78, 5.56, 16.53], [0.0, 8.34, 16.53], [1.36, 4.2, 17.87], [-1.36, 6.92, 17.87], [2.78, 2.78, 19.31], [5.56, 5.56, 19.31], [4.2, 4.2, 20.75], [1.36, 1.36, 20.75], [-0.01, 8.33, 22.1], [2.8, 5.57, 22.11], [-1.44, 6.98, 23.43], [1.44, 4.14, 23.44], [-5.51, 5.61, 24.98], [-2.75, 8.37, 24.91], [1.45, 1.52, 26.43], [-1.36, 9.69, 26.37], [0.06, 3.13, 27.44], [-2.79, 5.58, 6.52], [1.17, 9.62, 6.71], [-1.16, 1.51, 6.71], [2.78, 8.34, 8.12], [-0.0, 5.56, 8.18], [-1.38, 4.2, 9.62], [1.37, 6.92, 9.62], [0.0, 2.78, 10.96], [-2.78, 5.56, 10.96], [4.14, 6.98, 12.31], [1.42, 9.71, 12.31], [0.0, 5.56, 13.75], [2.78, 8.34, 13.75], [1.42, 6.98, 15.19], [-1.42, 4.14, 15.19], [-2.78, 5.56, 16.53], [0.0, 2.78, 16.53], [1.36, 9.76, 17.87], [4.2, 6.92, 17.87], [2.78, 8.34, 19.31], [0.0, 5.56, 19.31], [-1.36, 4.2, 20.75], [1.36, 6.92, 20.75], [0.01, 2.79, 22.09], [-2.8, 5.55, 22.1], [-1.37, 1.4, 23.45], [1.37, 9.72, 23.44], [-0.03, 5.53, 24.85], [2.75, 8.31, 24.81], [1.54, 6.81, 26.24], [-1.62, 4.24, 26.24], [-0.08, 8.0, 27.45], [-0.76, 3.69, 49.5], [-3.2, 5.55, 49.07], [1.53, 9.25, 47.83], [-4.9, 5.55, 46.6], [-1.83, 5.55, 46.05], [0.91, 9.26, 43.94], [-1.58, 3.7, 43.39], [-2.45, 5.55, 42.17], [-3.34, 3.7, 40.95], [-0.26, 3.7, 40.41], [-3.15, 5.55, 38.25], [-0.07, 5.55, 37.7], [-0.95, 3.7, 36.48], [-1.84, 5.56, 35.26], [1.24, 9.27, 34.72], [-1.6, 3.69, 32.58], [-4.06, 5.53, 32.06], [0.61, 5.56, 30.76], [-0.25, 3.65, 29.6], [-2.74, 5.54, 29.0], [-0.76, 7.39, 49.5], [2.36, 3.69, 49.07], [1.53, 1.84, 47.83], [0.66, 3.69, 46.6], [-1.83, 9.25, 46.05], [0.91, 1.84, 43.94], [-1.58, 7.41, 43.39], [3.11, 3.7, 42.17], [-3.34, 7.41, 40.95], [-0.26, 7.41, 40.41], [2.42, 3.69, 38.25], [-0.07, 9.26, 37.7], [-0.95, 7.41, 36.48], [-1.84, 9.26, 35.26], [1.24, 1.85, 34.72], [-1.61, 7.42, 32.58], [1.47, 3.75, 32.06], [0.6, 9.28, 30.82], [-0.33, 7.44, 29.59], [2.84, 3.74, 29.18], [4.8, 5.54, 49.5], [2.36, 7.4, 49.07], [1.53, 5.54, 47.83], [0.66, 7.4, 46.6], [3.74, 7.4, 46.05], [0.91, 5.55, 43.94], [3.99, 5.55, 43.39], [3.11, 7.41, 42.17], [2.22, 5.56, 40.95], [5.3, 5.56, 40.41], [2.42, 7.4, 38.25], [-0.07, 1.85, 37.7], [4.61, 5.55, 36.48], [3.72, 7.41, 35.26], [1.24, 5.56, 34.72], [3.98, 5.57, 32.6], [1.47, 7.39, 32.01], [0.63, 1.85, 30.87], [5.32, 5.58, 29.63], [2.89, 7.38, 29.07]], "largest_force_eV_per_A": 0.017}, "notes_on_the_results": {"known_limit": "An outer plane is only partly filled on Cu₂ZnGeSe₄(001) (which keeps Cu of a plane of Cu₂). Such a face's bare levels may be far from a real surface's, and so may the line-up where the crystals hardly bond. The comparison with measurements didn't count these among its partly filled polar planes. Our DFT code often warns that a k-mesh, which is shifted off Γ, lacks the crystal's symmetry. For 107 bulk crystals with that warning, the HSE06 gaps were within 0.1 eV of VASP's. Its effect on the slabs is untested. "}, "run_times": ["structure search with the learned potential PET-MAD and D3 (124 atoms): 141 s on 16 vCPUs (AMD EPYC).", "r²SCAN+rVV10 potentials and edges of a bulk crystal in our DFT code, 2 runs (5 to 8 atoms): 9 to 10 s each on 16 vCPUs (Intel Xeon).", "HSE06 band edges of a bulk crystal in our DFT code, 2 runs (5 to 8 atoms): 12 to 16 s each on 16 vCPUs (AMD EPYC, Intel Xeon).", "r²SCAN+rVV10 relaxation of a slab in our DFT code, 3 runs (60 to 124 atoms): 66 to 663 s each on 16 vCPUs (AMD EPYC, Intel Xeon).", "r²SCAN+rVV10 single point of a slab in our DFT code, 3 runs (60 to 124 atoms): 57 to 1,141 s each on 16 vCPUs (AMD EPYC, Intel Xeon)."]}